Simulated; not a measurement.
{"formula": "Y3TaO7", "space_group": "P-1", "property": "band gap", "method": {"name": "HSE06, without phonons or spin–orbit coupling, but for the values that name the coupling", "program": "dft"}, "notes": ["The change that spin–orbit coupling makes to the gap is from HSE06 made self-consistent with it.", "Coordinates of k are in the reciprocal axes of the conventional cell."], "values": {"band_gap_eV": 5.23, "gap_type": "indirect, but nearly direct", "valence_top_at": "Γ", "conduction_bottom_at": "zone-boundary point k = (0.5, 0, 0)", "least_direct_gap_eV": 5.26, "least_direct_gap_at": "Γ", "band_gap_with_spin_orbit_eV": 5.19, "gap_type_with_spin_orbit": "direct, or nearly so", "least_direct_gap_with_spin_orbit_eV": 5.19}, "structure": {"cell": {"a": 6.335, "b": 6.447, "c": 7.539, "alpha": 73.19, "beta": 89.79, "gamma": 82.39}, "sites": [["Y", "2i", 0.2633, 0.4634, 0.3838], ["Y", "2i", 0.2643, 0.4576, 0.8904], ["Y", "2i", 0.4555, 0.9927, 0.75], ["Ta", "1a", 0, 0, 0], ["Ta", "1b", 0, 0, 0.5], ["O", "2i", 0.0751, 0.6689, 0.1045], ["O", "2i", 0.079, 0.6768, 0.5542], ["O", "2i", 0.0863, 0.9599, 0.7607], ["O", "2i", 0.2906, 0.068, 0.0174], ["O", "2i", 0.2911, 0.0704, 0.4492], ["O", "2i", 0.443, 0.3474, 0.6647], ["O", "2i", 0.4602, 0.3612, 0.1595]], "relaxed_in": "r²SCAN", "starting_structure": "a guess, made by putting other elements into another crystal's structure, and relaxing or resizing it with learned potentials"}, "ground_state": {"method": "r²SCAN", "program": "dft", "energy_above_hull_meV_per_atom": 0, "band_gap_eV": 4.14, "band_gap_with_spin_orbit_eV": 4.09, "magnetic_order": "none"}, "notes_on_the_results": {"on_the_method": {"known_error": "In our tests on 35 oxides of early transition metals to which it gave over 4 eV, HSE06's gap was always wider than the measured one, mostly an edge of absorption, by 1.0 eV on average."}}, "run_times": {"this_property": ["HSE06 single point with band energies, 2 runs (22 atoms, 18 k-points): 21 s (bands at 1 k-point) and 25 s (bands at 7 k-points) on 16 vCPUs (AMD EPYC).", "HSE06+SOC single point with band energies (22 atoms, 18 k-points, bands at 1 k-point): 77 s on 32 vCPUs (AMD EPYC).", "Together these used 53 vCPU-minutes."]}}